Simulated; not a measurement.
{"property": "nucleation of a metal on a surface: a small cluster", "metal": "W", "atoms": 3, "substrate": "Si(100)-(2×1), with one NH₂ and one H on each dimer, and every NH₂ on the same side of the row", "series": ["W clusters on Si(100)-(2×1), with one NH₂ and one H on each dimer, and every NH₂ on the same side of the row, by the number of atoms", "Clusters of 3 atoms on Si(100)-(2×1), with one NH₂ and one H on each dimer, and every NH₂ on the same side of the row, by the metal", "Clusters of 3 W atoms, by the substrate"], "slab": "The slab was cut from the bulk crystal, with 7 atomic layers and an H-capped back. The lowest 2 layers and their H are held. The top's arrangement is the lowest in DFT of several that annealing with the learned potential PET-MAD-S proposed. Its cell has 88 atoms.", "method": "Plane-wave PAW DFT, with a dipole correction, a 2×2 k-mesh shifted off Γ and 0.03 eV of Gaussian smearing, from which the energies are extrapolated to none. r²SCAN+rVV10 (cutoff 510 eV) chose the structures. PBEsol (510 eV) and rev-vdW-DF2 (510 eV) relaxed those again wherever they give a value, with no wider search. All are on r²SCAN+rVV10's lattice. In the DFT code each final energy had a search for lower electronic states with collinear spins, which doesn't try every magnetic order. There is no spin–orbit, zero-point or thermal term, and no vibrations were calculated. The free atom is in each method's lowest state, which needn't be the real atom's.", "search": "The learned potentials PET-MAD-S v1.6.0 and PET-OMat-S v1.0.0 (with D3) and a third one relaxed 594 random, grown and altered starts, some of them as deep as the lone adatom, and any that split or came within 4.3 Å of its periodic image was dropped. r²SCAN+rVV10 at 450 eV on a 1×1 k-mesh shifted off Γ began to relax 20 of their low structures, and went on with 1, of which 1 had the full settings. A potential also chose some of the relaxations' steps, but every structure here ends on DFT's own forces (at most 0.06 eV/Å, or 0.08 in the other relaxed methods). The lowest cluster was relaxed from a structure that another search had found.", "definitions": "On the learned potentials most of this metal's clusters break bonds of this surface, so flat and heaped ones aren't compared. The energies are of the lowest structure that was met by relaxing clusters onto the surface, and include any reaction, so the binding against free atoms is only a lower bound. A positive binding is a gain.", "known_errors": "This method missed our own marks against measurements. In r²SCAN+rVV10, dimers' binding on metals had a median error of 47% (0.09 eV; always guessing the measured median gives 34%), too strong in 6 of 14, with the right sign in 10 of 11 changes over 0.1 eV. Lone atoms' binding, nearly all on metals, had a median error of 26% (0.53 eV; always guessing the measured median gives 15%), too strong in 21 of 26, with the right sign in 48 of 62 changes over 0.1 eV. Whether the flat cluster of six is the lower gave the observed wetting in 50 of 59 pairs, and wrongly said 'wets' in 9 and 'does not wet' in 0, while guessing that metals alone are wetted gets 50. No nitride, silica or passivated face was among these. A search of twice the effort from another seed, on 5 random pairs of this sort, ended over 0.1 eV lower for 3 of 10 structures and as much higher for 1 (by at most 0.6 eV, or 4% of that one's binding against free atoms).", "doubts": ["Some of these results are doubtful; see the notes after them."], "energies_eV": {"energy per atom over the bulk metal": {"r²SCAN+rVV10": 2.62, "PBEsol": 2.22, "rev-vdW-DF2": 2.47}, "binding per atom, against free atoms": {"r²SCAN+rVV10": 5.73, "PBEsol": 6.92, "rev-vdW-DF2": 6.27}}, "structures_in_r²SCAN+rVV10": {"surface_cell_ang": [[10.87, 0.0], [0.0, 10.87]], "lowest": {"shape": "planar", "distances_between_neighbours_ang": [2.49, 2.81, 2.98], "each_atom's_nearest_in_the_slab_ang": ["Si 2.40, Si 2.46, Si 2.51, Si 2.55, Si 2.60, Si 2.66", "Si 2.47, Si 2.48, Si 2.49, Si 2.50, Si 2.58, Si 2.68", "Si 2.52, Si 2.53, Si 2.54, Si 2.58, Si 2.74, Si 2.82"], "heights_over_the_clean_slab's_highest_atom_but_H_ang": [-2.67, -4.35, -2.36], "slab_bonds_parted": {"Si–Si": 4}, "largest_move_of_a_slab_atom_but_H_ang": 3.42, "bader_charge_e": 0.78, "atoms'_Hirshfeld_moments_muB": [0.0, 0.0, 0.0], "moment_of_the_cell_muB": 0.0, "highest_filled_and_lowest_empty_level_on_the_mesh_from_the_vacuum_eV": [-4.1, -3.55], "binding_within_the_cluster_lifted_off_and_frozen_eV": 5.66, "binding_of_that_frozen_cluster_to_the_slab_eV": 11.55, "distance_to_its_periodic_image_ang": 8.3, "atoms_from_its_middle_ang": ["W 0.95 -1.39 0.46", "W -0.98 0.14 -1.22", "W 0.03 1.25 0.77"], "nearest_slab_atoms_ang": ["Si 0.08 -0.77 2.61", "Si 1.73 0.48 -0.93", "Si 0.75 -1.14 -2.42", "Si -1.72 -0.96 0.87", "Si -3.46 0.29 -1.30", "Si -2.20 1.74 -2.70", "Si 3.46 -1.32 0.47", "Si -1.66 0.83 2.61", "Si -0.68 2.80 -1.12", "Si -0.80 -2.43 -1.08", "Si 1.35 3.37 1.40", "Si 0.76 -3.98 0.28", "Si 2.47 -3.13 1.77", "Si -0.80 0.24 -3.90", "H 1.82 3.21 2.82"]}}, "lone_adatom": {"in_r²SCAN+rVV10": {"each_atom's_nearest_in_the_slab_ang": ["N 2.35, Si 2.45, Si 2.46, Si 2.59"], "heights_over_the_clean_slab's_highest_atom_but_H_ang": [-2.81], "largest_move_of_a_slab_atom_but_H_ang": 1.24, "bader_charge_e": 0.38, "atoms'_Hirshfeld_moments_muB": [0.0], "moment_of_the_cell_muB": 0.0, "highest_filled_and_lowest_empty_level_on_the_mesh_from_the_vacuum_eV": [-3.49, -2.8]}}, "free_atom's_unpaired_electrons": {"r²SCAN+rVV10": 6.0, "PBEsol": 6.0, "rev-vdW-DF2": 6.0, "HSE06+D3(BJ)": 6.0}, "bulk_metal_cohesive_energy_eV": {"r²SCAN+rVV10": 8.35, "PBEsol": 9.14, "rev-vdW-DF2": 8.73}, "clean_slab_in_r²SCAN+rVV10": {"band_edges_from_the_vacuum_on_a_2x2_mesh_through_Gamma_eV": [-4.46, -3.2]}, "other_runs": "Those of the lone adatom, the clean slab and the other references are in this pair's record of two atoms, and each smaller cluster's in its own.", "notes_on_the_results": {"doubts": ["The lone adatom lies 2.8 Å below the slab's highest atom but H, and so in the surface or a hollow of it.", "Under the lowest cluster of 2, a slab atom over 4.5 Å away moved by 1.6 Å, so its energy may include a change of the surface itself.", "An atom of the lowest cluster of 2 lies 4.2 Å below the slab's highest atom but H, and so in the surface or a hollow of it.", "Under the lowest cluster, a slab atom over 4.5 Å away moved by 1.3 Å, so its energy may include a change of the surface itself.", "An atom of the lowest cluster lies 4.3 Å below the slab's highest atom but H, and so in the surface or a hollow of it.", "The cluster that the energies use lies wholly beneath the slab's top layer, so they say nothing of how the metal binds to this surface or wets it.", "Where a surface reacts, a wider search often finds a lower lone adatom, and this one has had none. So no binding of a lone adatom, or against one, is given.", "On the learned potentials, bonds of the slab parted under 100% of the clusters of four that were let down on it. Such structures are many, so a lower one may well have been missed, for the lone adatom too."]}, "run_times": ["relaxations with a learned potential, and not DFT, 2 runs (91 atoms): 15 to 20 s each on one shared H100.", "search for a cluster's structures on the learned potential PET-MAD-S v1.6.0 (91 atoms): 1,427 s on 8 vCPUs (Intel Xeon).", "search for a cluster's structures on the learned potential PET-OMat-S v1.0.0 (91 atoms): 1,087 s on 8 vCPUs (Intel Xeon).", "r²SCAN+rVV10 points of a first look at a cluster, in the DFT code, 6 runs (91 atoms): 154 to 730 s each on 8 vCPUs (AMD EPYC, Intel Xeon).", "r²SCAN+rVV10 points of a first look at a cluster (first steps chosen on PET-MAD-S v1.6.0, corrected to them), in the DFT code, 3 runs (91 atoms): 158 to 974 s each on 8 vCPUs (AMD EPYC, Intel Xeon).", "r²SCAN+rVV10 points of a first look at a cluster (first steps chosen on PET-OMat-S v1.0.0, corrected to them), in the DFT code, 3 runs (91 atoms): 182 to 343 s each on 8 vCPUs (AMD EPYC, Intel Xeon).", "r²SCAN+rVV10 points that relax a cluster (first steps chosen on PET-MAD-S v1.6.0, corrected to them), in the DFT code (91 atoms): 80 s on 8 vCPUs (AMD EPYC).", "r²SCAN+rVV10 points that relax a cluster, with the search for lower states (first steps chosen on PET-MAD-S v1.6.0, corrected to them), in the DFT code (91 atoms): 500 s on 16 vCPUs (Intel Xeon).", "search for a cluster's structures at the lone adatom's depth, on the learned potential PET-MAD-S v1.6.0, 3 runs (91 atoms): 120 to 210 s each on 16 vCPUs (AMD EPYC, Intel Xeon).", "search for a cluster's structures at the lone adatom's depth, on the learned potential PET-OMat-S v1.0.0, 3 runs (91 atoms): 133 to 162 s each on 16 vCPUs (AMD EPYC).", "r²SCAN+rVV10 points of a first look at a cluster (first steps chosen on PET-MAD-S v1.6.0, corrected to them), in the DFT code, 4 runs (91 atoms): 29 to 35 s each on one H100.", "r²SCAN+rVV10 points of a first look at a cluster (first steps chosen on PET-OMat-S v1.0.0, corrected to them), in the DFT code, 4 runs (91 atoms): 21 to 29 s each on one H100.", "PBEsol points that relax a cluster, with the search for lower states (first steps chosen on PET-MAD-S v1.6.0, corrected to them), in the DFT code (91 atoms): 260 s on 16 vCPUs (Intel Xeon).", "rev-vdW-DF2 points that relax a cluster, with the search for lower states (first steps chosen on PET-MAD-S v1.6.0, corrected to them), in the DFT code (91 atoms): 690 s on 16 vCPUs (Intel Xeon).", "r²SCAN+rVV10 single points of a cluster lifted off its slab, with the search for lower states, in the DFT code (3 atoms): 335 s on 8 vCPUs (Intel Xeon).", "r²SCAN+rVV10 points that relax a cluster, with the search for lower states, in the DFT code (91 atoms): 52 s on one H100.", "PBEsol points that relax a cluster, with the search for lower states, in the DFT code (91 atoms): 20 s on one H100.", "rev-vdW-DF2 points that relax a cluster, with the search for lower states, in the DFT code (91 atoms): 20 s on one H100.", "r²SCAN+rVV10 single points of a cluster lifted off its slab, with the search for lower states, in the DFT code (3 atoms): 15 s on one H100."]}